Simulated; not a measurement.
{"material": "C2/c BeP₂(11-1) on Fm-3m HfO₂(111)", "family": "junctions of semiconductors and insulators", "design": {"substrate": "HfO2 Fm-3m", "film": "BeP2", "fit": 1}, "method": "One abrupt interface between two stoichiometric slabs in vacuum, at 0 K, with the film strained to the substrate. Indices are on the axes of each space group's standard setting. Each crystal was relaxed beforehand in r²SCAN+rVV10 in VASP. The learned potential PET-MAD ranked its faces and endings, and with D3 chose the arrangement, and but for magnetic metals and some other magnets set the film's thinning and inner displacements and each slab's far face, which DFT holds as they are. r²SCAN+rVV10 in our DFT code (PAW, 480 eV, dipole correction) relaxed up to 6 Å on each side of the interface, and the same atoms of each slab alone, for up to three pairs of endings. The values are those of the pair with the highest work of separation less the cost of its two cuts, which is the potential's less what the bare slabs gain in DFT. Band edges are those of the unstrained bulk crystals in HSE06, plus any spin–orbit shift from r²SCAN in VASP, lined up by the atoms' potentials in each slab's middle, and followed to the interface along any field there.", "check_against_measurements": {"summary": "The valence offsets were compared with published measurements on 103 pairs, whatever face was measured, and the conduction offsets on 40, many of them derived from measured gaps. They were 0.91 and 0.93 eV off (root mean square). Half of the valence offsets were within 0.38 eV, but 19 missed by over 1 eV, and the worst by 3.9 eV. Sorted afterwards, those with a face that is said to be made neutral by a partly filled plane, or with a warning of a field, did no better than predicting no change, and those with a gap of over 6 eV were about 1.2 eV off. The work and the dipole are unchecked. About a fifth of the library was added after this comparison: most of its magnets, ordered alloys and semimetals, every crystal of over 24 atoms, and those with Pr, Nd or a noble gas.", "properties": {"valence offset": {"bar": "missed, with a mean error in a change of 0.92 eV, against a bar of 0.35 and 1.76 for predicting no change", "least_change_taken_as_resolved": "0.95 eV"}, "conduction offset": {"bar": "missed, with a mean error in a change of 0.70 eV, against a bar of 0.35 and 1.42 for predicting no change", "least_change_taken_as_resolved": "0.95 eV"}}}, "known_limit": "Our DFT code often warns that a k-mesh, which is shifted off Γ, lacks the crystal's symmetry. For 107 bulk crystals with that warning, the HSE06 gaps were within 0.1 eV of VASP's. Its effect on the slabs is untested.", "warnings": ["Nothing tests how far the two crystals would react in time, or whether this interface could be grown. Other faces, endings or oxygen contents can give very different values."], "substrate": {"formula": "HfO2", "space_group": "Fm-3m", "lattice_lengths_A": [5.038, 5.038, 5.038], "face": "(111)", "cells_in_the_ending": 1, "outer_planes_before_relaxing": "O, Hf at 0.7 Å, O at 1.5 Å, O at 2.9 Å", "on_the_relaxed_bare_face": "each element's outermost atom lies at a depth of 0.0 Å for O and 0.8 Å for Hf", "hse06_gap_eV": 5.43, "r2scan_rvv10_gap_without_spin_orbit_coupling_eV": 4.29, "spin_orbit_coupling_included": true, "bare_ionisation_energy_eV": 7.86, "bare_electron_affinity_eV": 2.43}, "film": {"formula": "BeP2", "space_group": "C2/c", "lattice_lengths_A": [10.013, 10.014, 7.905], "face": "(11-1)", "cells_in_the_ending": 1, "outer_planes_before_relaxing": "Be₃P₃, BeP₅ at 0.8 Å, BeP₅ at 2.9 Å", "on_the_relaxed_bare_face": "each element's outermost atom lies at a depth of 0.0 Å for P and 0.6 Å for Be", "note": "The lattice lengths are the unstrained crystal's, and the bare levels the strained film's.", "hse06_gap_eV": 1.55, "r2scan_rvv10_gap_without_spin_orbit_coupling_eV": 1.04, "spin_orbit_coupling_included": false, "bare_ionisation_energy_eV": 5.49, "bare_electron_affinity_eV": 3.94}, "fit": "1 cell of BeP₂(11-1) on 6 of HfO₂(111), with [1-10] along [10-1], in 65.9 Å² and 222 atoms; the film is strained by +0.7% and +0.6% in the plane and −0.1% along its normal", "values": {"valence_offset_eV": 3.11, "conduction_offset_eV": -0.78, "work_of_separation_J_per_m2": 1.41, "shortest_distance_across_A": 1.58, "interface_dipole_eV": 0.74, "alignment": "straddling (type I), with the lower conduction edge in BeP₂ and the higher valence edge in BeP₂"}, "standard_errors": {}, "definitions": {"valence_offset_eV": "The film's valence edge less the substrate's.", "conduction_offset_eV": "The film's conduction edge less the substrate's.", "work_of_separation_J_per_m2": "The energy to part the interface into two relaxed slabs, with the film still strained.", "shortest_distance_across_A": "The shortest distance between an atom of the substrate and one of the film.", "interface_dipole_eV": "How far joining raises the film's levels against the substrate's, from where a common vacuum level puts them."}, "search": ["the learned potential PET-MAD, with D3's dispersion, relaxed 32 placings, and has a work of separation of 1.54 J/m² for this one", "HfO₂ ends, before relaxing and in one cell of its face, in O, Hf at 0.7 Å, O at 1.5 Å, O at 2.9 Å", "BeP₂ ends, before relaxing and in one cell of its face, in Be₃P₃, BeP₅ at 0.8 Å, BeP₅ at 2.9 Å"], "other_endings": [], "bonding": "shortest distance across 1.58 Å (Be–O, the film's atom first); contacts within 1.17 times their covalent radii and 0.7 Å of both atoms' shortest: Be–O 4.5 per nm² at 1.58–1.62 Å, P–Hf 4.5 per nm² at 2.66–2.83 Å", "structure": {"cell_A": [[-7.125, 0.0, 0.0], [1.781, -9.255, 0.0], [0.0, 0.0, 56.0]], "symbols": "O Hf O O Hf O O Hf O O Hf O O Hf O O Hf O O Hf O O Hf O O Hf O O Hf O O Hf O O Hf O O Hf O O Hf O O Hf O O Hf O O Hf O O Hf O O Hf O O Hf O O Hf O O Hf O O Hf O O Hf O O Hf O O Hf O O Hf O O Hf O O Hf O O Hf O O Hf O O Hf O O Hf O O Hf O O Hf O O Hf O O Hf O O Hf O O Hf O O Hf O O Hf O O Hf O P Be P P Be Be P P P P P Be Be P P P P P Be Be P P Be P P Be P P Be Be P P P P P Be Be P P P P P Be Be P P Be P P Be P P Be Be P P P P P Be Be P P P P P Be Be P P Be P P Be P P Be Be P P P P P Be Be P P P P P Be Be P P Be P", "substrate_atoms": 126, "positions_from_the_learned_potential_A": [[-3.56, -4.11, 6.84], [-3.57, -6.18, 7.64], [-1.78, -5.14, 8.37], [-3.56, -6.17, 9.77], [-1.79, -5.14, 10.51], [-3.56, -4.12, 11.24], [-1.78, -5.14, 12.71], [-3.56, -4.11, 13.43], [-3.56, -6.17, 14.16], [-3.56, -4.11, 15.62], [-3.56, -6.17, 16.34], [-1.78, -5.14, 17.07], [-3.56, -6.17, 18.52], [-1.78, -5.14, 19.25], [-3.56, -4.11, 19.98], [-1.83, -5.16, 21.42], [-3.57, -4.08, 22.16], [-3.49, -5.99, 23.15], [-3.63, -3.43, 24.55], [-3.55, -6.3, 25.2], [-1.87, -5.18, 25.52], [-5.34, -1.03, 6.84], [-5.35, -3.09, 7.64], [-3.56, -2.06, 8.37], [-5.34, -3.09, 9.77], [-3.57, -2.06, 10.51], [-5.34, -1.03, 11.24], [-3.56, -2.06, 12.71], [-5.34, -1.03, 13.43], [-5.34, -3.09, 14.16], [-5.34, -1.03, 15.62], [-5.34, -3.09, 16.34], [-3.56, -2.06, 17.07], [-5.34, -3.09, 18.52], [-3.56, -2.06, 19.25], [-5.34, -1.03, 19.98], [-3.48, -2.1, 21.44], [-5.36, -1.14, 22.14], [-5.4, -3.13, 22.68], [-5.38, -1.21, 24.39], [-5.3, -3.01, 25.6], [-3.67, -1.48, 26.46], [0.0, -4.11, 6.84], [-0.0, -6.18, 7.64], [-5.34, -5.14, 8.37], [0.0, -6.17, 9.77], [-5.35, -5.14, 10.51], [-0.0, -4.12, 11.24], [-5.34, -5.14, 12.71], [0.0, -4.11, 13.43], [-0.0, -6.17, 14.16], [0.0, -4.11, 15.62], [-0.0, -6.17, 16.34], [-5.34, -5.14, 17.07], [-0.0, -6.17, 18.52], [-5.34, -5.14, 19.25], [0.0, -4.11, 19.98], [-5.27, -5.23, 21.44], [-0.0, -4.06, 22.06], [-0.02, -5.88, 23.02], [0.09, -3.73, 24.87], [0.05, -6.03, 25.06], [-5.19, -5.2, 25.68], [-1.78, -1.03, 6.84], [-1.78, -3.09, 7.64], [0.0, -2.06, 8.37], [-1.78, -3.09, 9.77], [-0.01, -2.06, 10.51], [-1.78, -1.03, 11.24], [-0.0, -2.06, 12.71], [-1.78, -1.03, 13.43], [-1.78, -3.09, 14.16], [-1.78, -1.03, 15.62], [-1.78, -3.09, 16.34], [-0.0, -2.06, 17.07], [-1.78, -3.09, 18.52], [0.0, -2.06, 19.25], [-1.78, -1.03, 19.98], [-0.07, -2.03, 21.37], [-1.78, -1.05, 22.14], [-1.68, -3.13, 23.0], [-1.79, -0.98, 24.54], [-1.79, -3.05, 25.25], [0.16, -1.42, 26.46], [-1.78, -7.2, 6.84], [-3.57, -0.01, 7.64], [0.0, -8.23, 8.37], [-3.56, -0.0, 9.77], [-0.01, -8.23, 10.51], [-1.78, -7.2, 11.24], [-0.0, -8.23, 12.71], [-1.78, -7.2, 13.43], [-1.78, -9.26, 14.16], [-1.78, -7.2, 15.62], [-3.56, -0.0, 16.34], [-0.0, -8.23, 17.07], [-3.56, -0.0, 18.52], [0.0, -8.23, 19.25], [-1.78, -7.2, 19.98], [0.01, -8.16, 21.6], [-1.78, -7.13, 22.2], [-3.63, -0.14, 22.86], [-1.54, -7.39, 24.31], [-3.69, -0.06, 24.92], [0.19, -7.7, 26.28], [-5.34, -7.2, 6.84], [-0.0, -0.01, 7.64], [-3.56, -8.23, 8.37], [0.0, -0.0, 9.77], [-3.57, -8.23, 10.51], [-5.34, -7.2, 11.24], [-3.56, -8.23, 12.71], [-5.34, -7.2, 13.43], [1.78, -9.26, 14.16], [-5.34, -7.2, 15.62], [-0.0, -0.0, 16.34], [-3.56, -8.23, 17.07], [-0.0, -0.0, 18.52], [-3.56, -8.23, 19.25], [-5.34, -7.2, 19.98], [-3.56, -8.1, 21.55], [-5.32, -7.17, 22.16], [-7.09, -0.14, 22.91], [-5.46, -7.28, 24.25], [-5.3, -9.23, 24.98], [-3.56, -8.29, 25.64], [0.12, -2.82, 49.16], [0.08, -9.09, 48.57], [-3.53, -2.79, 49.15], [-3.5, -8.98, 49.16], [-1.73, -5.87, 48.47], [-5.26, -5.86, 48.47], [-1.75, -7.99, 48.27], [-5.24, -7.97, 48.27], [0.07, -4.82, 48.26], [-1.7, -1.89, 48.33], [-3.49, -4.78, 48.26], [-5.28, -1.75, 48.3], [-1.7, -1.82, 46.17], [-1.73, -8.01, 46.04], [-5.28, -1.79, 46.15], [-5.24, -7.96, 46.03], [0.09, -4.91, 46.01], [-3.51, -4.89, 46.01], [0.05, -7.02, 45.4], [-3.46, -6.99, 45.37], [-1.7, -3.81, 45.35], [-3.47, -0.83, 45.33], [-5.28, -3.77, 45.33], [0.05, -0.8, 45.32], [0.11, -6.96, 43.22], [-1.7, -3.95, 43.21], [-3.53, -6.95, 43.2], [-5.28, -3.9, 43.18], [-3.51, -0.75, 43.15], [0.09, -0.73, 43.13], [-3.46, -2.85, 42.51], [0.04, -2.83, 42.49], [0.05, -9.04, 42.48], [-1.7, -5.95, 42.47], [-3.48, -9.01, 42.45], [-5.28, -5.9, 42.41], [-1.7, -5.97, 40.35], [-3.51, -2.86, 40.31], [-5.28, -5.92, 40.3], [0.09, -2.83, 40.29], [0.11, -9.04, 40.28], [-3.52, -9.03, 40.26], [-1.73, -1.89, 39.63], [-5.25, -1.87, 39.61], [-1.7, -7.97, 39.58], [-3.45, -4.93, 39.56], [-5.28, -7.92, 39.55], [0.03, -4.91, 39.55], [-1.67, -1.83, 37.45], [-1.7, -8.08, 37.44], [-5.31, -1.81, 37.44], [-5.28, -8.03, 37.41], [-3.51, -4.87, 37.38], [0.09, -4.85, 37.37], [-3.46, -6.97, 36.74], [0.04, -6.95, 36.72], [-1.73, -3.91, 36.71], [-3.48, -0.82, 36.7], [-5.25, -3.88, 36.68], [0.07, -0.77, 36.64], [-3.48, -0.84, 34.58], [-3.5, -6.98, 34.54], [0.06, -0.79, 34.53], [0.09, -6.95, 34.52], [-1.67, -3.91, 34.51], [-5.3, -3.89, 34.49], [-1.73, -6.01, 33.86], [-5.25, -5.99, 33.85], [-3.48, -2.84, 33.81], [-3.45, -9.05, 33.79], [0.07, -2.79, 33.78], [0.04, -9.03, 33.78], [-1.67, -6.0, 31.65], [-3.48, -2.95, 31.7], [-5.31, -5.95, 31.63], [0.04, -2.97, 31.65], [-3.52, -9.0, 31.64], [0.1, -8.97, 31.59], [-5.26, -1.85, 31.1], [-1.74, -1.81, 31.02], [-1.73, -8.08, 30.88], [-3.47, -4.94, 30.93], [-5.24, -8.02, 30.88], [0.05, -4.97, 30.73], [-3.46, -4.86, 28.82], [-5.32, -1.84, 28.95], [0.02, -4.99, 28.53], [-1.69, -1.76, 28.84], [-1.73, -8.06, 28.65], [-5.2, -8.01, 28.67], [-3.58, -1.03, 27.98], [0.13, -0.97, 27.97], [-3.45, -6.82, 28.06], [-5.25, -3.83, 28.14], [0.11, -7.26, 27.77], [-1.77, -3.74, 27.98]], "relaxed_positions_A": [[-3.56, -4.11, 6.84], [-3.57, -6.18, 7.64], [-1.78, -5.14, 8.37], [-3.56, -6.17, 9.77], [-1.79, -5.14, 10.51], [-3.56, -4.12, 11.24], [-1.78, -5.14, 12.71], [-3.56, -4.11, 13.43], [-3.56, -6.17, 14.16], [-3.56, -4.11, 15.62], [-3.56, -6.17, 16.34], [-1.78, -5.14, 17.07], [-3.56, -6.17, 18.52], [-1.78, -5.14, 19.25], [-3.56, -4.11, 19.98], [-1.82, -5.17, 21.4], [-3.55, -4.07, 22.24], [-3.48, -6.03, 23.12], [-3.59, -3.46, 24.46], [-3.54, -6.33, 25.21], [-1.88, -5.19, 25.48], [-5.34, -1.03, 6.84], [-5.35, -3.09, 7.64], [-3.56, -2.06, 8.37], [-5.34, -3.09, 9.77], [-3.57, -2.06, 10.51], [-5.34, -1.03, 11.24], [-3.56, -2.06, 12.71], [-5.34, -1.03, 13.43], [-5.34, -3.09, 14.16], [-5.34, -1.03, 15.62], [-5.34, -3.09, 16.34], [-3.56, -2.06, 17.07], [-5.34, -3.09, 18.52], [-3.56, -2.06, 19.25], [-5.34, -1.03, 19.98], [-3.5, -2.1, 21.44], [-5.37, -1.15, 22.17], [-5.41, -3.15, 22.7], [-5.37, -1.23, 24.36], [-5.3, -3.06, 25.49], [-3.57, -1.58, 26.37], [0.0, -4.11, 6.84], [-0.0, -6.18, 7.64], [-5.34, -5.14, 8.37], [0.0, -6.17, 9.77], [-5.35, -5.14, 10.51], [-0.0, -4.12, 11.24], [-5.34, -5.14, 12.71], [0.0, -4.11, 13.43], [0.0, -6.17, 14.16], [0.0, -4.11, 15.62], [0.0, -6.17, 16.34], [-5.34, -5.14, 17.07], [0.0, -6.17, 18.52], [-5.34, -5.14, 19.25], [0.0, -4.11, 19.98], [-5.28, -5.23, 21.42], [-0.01, -4.07, 22.08], [-0.05, -5.89, 23.02], [0.05, -3.74, 24.81], [0.04, -6.05, 25.07], [-5.19, -5.2, 25.57], [-1.78, -1.03, 6.84], [-1.78, -3.09, 7.64], [0.0, -2.06, 8.37], [-1.78, -3.09, 9.77], [-0.01, -2.06, 10.51], [-1.78, -1.03, 11.24], [0.0, -2.06, 12.71], [-1.78, -1.03, 13.43], [-1.78, -3.09, 14.16], [-1.78, -1.03, 15.62], [-1.78, -3.09, 16.34], [0.0, -2.06, 17.07], [-1.78, -3.09, 18.52], [0.0, -2.06, 19.25], [-1.78, -1.03, 19.98], [-0.06, -2.03, 21.36], [-1.78, -1.07, 22.19], [-1.68, -3.13, 22.92], [-1.81, -1.0, 24.42], [-1.8, -3.04, 25.32], [0.04, -1.48, 26.38], [-1.78, -7.2, 6.84], [-3.57, -0.01, 7.64], [0.0, -8.23, 8.37], [-3.56, -0.0, 9.77], [-0.01, -8.23, 10.51], [-1.78, -7.2, 11.24], [0.0, -8.23, 12.71], [-1.78, -7.2, 13.43], [-1.78, -9.26, 14.16], [-1.78, -7.2, 15.62], [-3.56, 0.0, 16.34], [0.0, -8.23, 17.07], [-3.56, 0.0, 18.52], [0.0, -8.23, 19.25], [-1.78, -7.2, 19.98], [0.01, -8.15, 21.57], [-1.78, -7.14, 22.22], [-3.64, -0.11, 22.84], [-1.55, -7.4, 24.32], [-3.69, -0.09, 24.92], [0.23, -7.81, 26.2], [-5.34, -7.2, 6.84], [-0.0, -0.01, 7.64], [-3.56, -8.23, 8.37], [0.0, -0.0, 9.77], [-3.57, -8.23, 10.51], [-5.34, -7.2, 11.24], [-3.56, -8.23, 12.71], [-5.34, -7.2, 13.43], [1.78, -9.26, 14.16], [-5.34, -7.2, 15.62], [0.0, 0.0, 16.34], [-3.56, -8.23, 17.07], [0.0, 0.0, 18.52], [-3.56, -8.23, 19.25], [-5.34, -7.2, 19.98], [-3.57, -8.1, 21.51], [-5.32, -7.17, 22.17], [-7.08, -0.12, 22.9], [-5.47, -7.28, 24.22], [-5.35, -9.22, 25.0], [-3.58, -8.33, 25.58], [0.12, -2.88, 49.09], [0.07, -9.15, 48.5], [-3.54, -2.85, 49.09], [-3.5, -9.04, 49.1], [-1.73, -5.93, 48.41], [-5.26, -5.92, 48.41], [-1.75, -8.05, 48.2], [-5.24, -8.04, 48.2], [0.07, -4.88, 48.19], [-1.7, -1.96, 48.27], [-3.49, -4.84, 48.2], [-5.28, -1.81, 48.23], [-1.7, -1.88, 46.1], [-1.73, -8.07, 45.98], [-5.28, -1.85, 46.08], [-5.24, -8.03, 45.97], [0.09, -4.97, 45.95], [-3.51, -4.95, 45.94], [0.05, -7.08, 45.34], [-3.47, -7.05, 45.3], [-1.7, -3.87, 45.28], [-3.47, -0.89, 45.26], [-5.28, -3.83, 45.26], [0.05, -0.86, 45.25], [0.11, -7.02, 43.15], [-1.7, -4.01, 43.15], [-3.53, -7.01, 43.14], [-5.29, -3.96, 43.12], [-3.51, -0.81, 43.08], [0.09, -0.79, 43.07], [-3.46, -2.91, 42.44], [0.04, -2.89, 42.42], [0.05, -9.1, 42.41], [-1.7, -6.01, 42.4], [-3.48, -9.07, 42.39], [-5.28, -5.96, 42.34], [-1.7, -6.04, 40.29], [-3.51, -2.92, 40.24], [-5.28, -5.98, 40.23], [0.09, -2.89, 40.22], [0.11, -9.1, 40.21], [-3.52, -9.09, 40.19], [-1.73, -1.95, 39.57], [-5.25, -1.93, 39.55], [-1.7, -8.03, 39.52], [-3.45, -4.99, 39.49], [-5.28, -7.98, 39.49], [0.03, -4.97, 39.48], [-1.67, -1.89, 37.38], [-1.7, -8.14, 37.38], [-5.31, -1.87, 37.37], [-5.28, -8.09, 37.35], [-3.51, -4.93, 37.31], [0.09, -4.91, 37.3], [-3.46, -7.03, 36.67], [0.04, -7.01, 36.66], [-1.73, -3.97, 36.64], [-3.48, -0.88, 36.63], [-5.25, -3.94, 36.62], [0.06, -0.83, 36.58], [-3.48, -0.9, 34.52], [-3.51, -7.04, 34.48], [0.06, -0.85, 34.46], [0.09, -7.01, 34.46], [-1.67, -3.97, 34.44], [-5.3, -3.95, 34.42], [-1.73, -6.07, 33.8], [-5.25, -6.05, 33.78], [-3.48, -2.9, 33.75], [-3.45, -9.11, 33.72], [0.07, -2.85, 33.72], [0.03, -9.09, 33.71], [-1.66, -6.04, 31.57], [-3.48, -3.0, 31.65], [-5.32, -6.0, 31.57], [0.05, -3.01, 31.57], [-3.5, -9.04, 31.57], [0.11, -9.02, 31.54], [-5.25, -1.89, 31.02], [-1.75, -1.87, 30.99], [-1.72, -8.13, 30.81], [-3.48, -4.98, 30.88], [-5.23, -8.08, 30.83], [0.06, -5.01, 30.66], [-3.46, -4.92, 28.78], [-5.31, -1.88, 28.86], [0.04, -5.04, 28.43], [-1.7, -1.8, 28.82], [-1.72, -8.11, 28.58], [-5.2, -8.08, 28.62], [-3.55, -1.09, 27.93], [0.1, -1.03, 27.93], [-3.45, -6.87, 27.99], [-5.22, -3.86, 28.03], [0.13, -7.34, 27.7], [-1.77, -3.79, 27.94]], "largest_force_eV_per_A": 0.09}, "run_times": ["structure search with the learned potential PET-MAD and D3 (222 atoms): 819 s on 16 vCPUs (AMD EPYC).", "r²SCAN+rVV10 potentials and edges of a bulk crystal in our DFT code, 2 runs (3 to 24 atoms): 6 to 7 s each on 16 vCPUs (AMD EPYC, Intel Xeon).", "HSE06 band edges of a bulk crystal in our DFT code, 2 runs (3 to 24 atoms): 8 to 12 s each on 16 vCPUs (AMD EPYC, Intel Xeon).", "r²SCAN+rVV10 relaxation of a slab in our DFT code, 3 runs (96 to 222 atoms): 56 to 3,089 s each on 16 vCPUs (Intel Xeon).", "r²SCAN+rVV10 single point of a slab in our DFT code, 3 runs (96 to 222 atoms): 41 to 248 s each on 16 vCPUs (AMD EPYC, Intel Xeon)."]}